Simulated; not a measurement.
{"material": "amorphous Al₄₉Si₄₀Sr₁₁ oxynitride with 6% N", "family": "silicate, aluminate and oxynitride glasses", "design": {"Al": 49, "Mg": 0, "Sr": 11, "La": 0, "Y": 0, "Sc": 0, "Ta": 0, "Ti": 0, "nitrogen": 6}, "nominal_atomic_percent": {"Al": 18.87, "Si": 15.4, "Sr": 4.24, "O": 57.81, "N": 3.69}, "method": "One small cell of this glass, which a learned potential quenched from the melt. r²SCAN in the DFT code relaxed the atoms without spin, in a cell whose volume the potential had set, and HSE06 was run on the result. A gap lies between a cell's highest filled and lowest empty levels at Γ, so tail and defect states count. The formation energy is from the elements' crystals and O₂ and N₂ molecules, with no correction. The quench is many orders of magnitude faster than any real melt's, and the glass has no hydrogen or pores, so a deposited film may be denser or lighter. This composition may crystallise, unmix or lose nitrogen when it is really melted.", "check_against_measurements": "None of these values has been checked against measurements.", "atoms_in_the_cell": {"Al": 15, "N": 3, "O": 47, "Si": 13, "Sr": 3}, "shows_crystalline_order": false, "formation_energy_ev_per_atom": -2.926, "r2scan_gap_ev": 4.083, "hse06_gap_ev": 5.014, "relaxation": {"converged": true, "steps": 6, "energy_change_ev": -0.109, "largest_force_left_ev_per_angstrom": 0.045}, "structure_from_the_learned_potential": {"cubic_cell_side_angstrom": 10.267, "positions_angstrom": {"Al": [[8.146, 7.696, 7.475], [8.787, 10.222, 5.835], [3.133, 5.062, 6.951], [7.272, 6.166, 2.244], [8.24, 3.01, 5.729], [1.1, 6.312, 2.576], [8.83, 9.992, 9.257], [4.4, 2.751, 9.314], [1.376, 1.465, 6.02], [6.496, 1.39, 4.004], [4.023, 10.224, 4.955], [0.786, 6.897, 5.772], [9.196, 3.56, 2.842], [6.418, 3.303, 1.606], [9.552, 1.884, 0.88]], "N": [[0.195, 6.279, 0.837], [0.243, 7.215, 3.962], [9.438, 3.889, 4.643]], "O": [[4.232, 6.36, 6.358], [0.141, 0.407, 5.467], [2.768, 9.655, 0.835], [10.228, 4.105, 9.072], [7.662, 6.546, 3.922], [4.784, 8.715, 5.27], [1.571, 8.166, 6.632], [6.451, 7.606, 7.065], [1.233, 4.599, 3.153], [1.82, 9.978, 8.676], [7.724, 4.438, 2.141], [7.994, 7.279, 1.201], [2.741, 0.233, 6.214], [5.12, 1.326, 5.282], [3.963, 3.705, 6.044], [3.883, 4.327, 8.632], [7.811, 1.317, 5.215], [3.573, 0.156, 3.24], [7.372, 9.966, 10.212], [5.832, 2.811, 3.191], [8.733, 7.019, 8.944], [8.734, 2.891, 7.338], [1.518, 5.206, 5.787], [4.74, 8.346, 1.886], [8.576, 9.514, 7.518], [0.905, 1.042, 0.84], [2.846, 6.623, 2.514], [9.317, 1.787, 2.636], [5.492, 5.953, 2.238], [1.036, 2.246, 7.53], [5.164, 2.107, 7.874], [5.059, 3.398, 0.541], [3.051, 1.77, 9.894], [2.224, 5.979, 8.259], [8.492, 8.965, 4.647], [1.71, 2.659, 4.777], [9.794, 8.932, 0.046], [2.103, 4.537, 0.316], [6.875, 0.211, 2.752], [5.092, 0.535, 1.006], [9.431, 1.484, 9.35], [3.941, 6.449, 0.122], [7.443, 2.016, 0.881], [10.039, 3.595, 1.19], [6.52, 3.465, 5.899], [3.966, 8.67, 7.713], [9.209, 6.988, 6.167]], "Si": [[2.085, 0.494, 10.1], [4.905, 7.831, 6.635], [9.258, 7.372, 0.183], [5.165, 2.647, 6.368], [2.477, 9.253, 7.368], [4.068, 9.794, 1.792], [0.448, 4.728, 0.219], [0.868, 4.066, 4.675], [8.903, 7.398, 4.528], [6.739, 0.519, 1.156], [9.972, 2.696, 8.285], [3.03, 5.427, 9.524], [4.207, 6.825, 1.692]], "Sr": [[5.527, 5.245, 4.62], [3.018, 2.844, 2.085], [0.157, 9.935, 3.048]]}}, "structure_relaxed_by_dft": {"cubic_cell_side_angstrom": 10.267, "positions_angstrom": {"Al": [[8.133, 7.682, 7.507], [8.762, 10.222, 5.851], [3.131, 5.07, 6.954], [7.275, 6.19, 2.256], [8.236, 2.998, 5.72], [1.112, 6.293, 2.581], [8.837, 9.988, 9.264], [4.417, 2.766, 9.292], [1.368, 1.448, 6.03], [6.492, 1.392, 3.971], [4.042, 10.222, 4.971], [0.763, 6.879, 5.79], [9.192, 3.558, 2.828], [6.418, 3.337, 1.579], [9.588, 1.898, 0.864]], "N": [[0.2, 6.283, 0.84], [0.221, 7.194, 3.968], [9.441, 3.872, 4.633]], "O": [[4.22, 6.375, 6.369], [0.107, 0.429, 5.473], [2.793, 9.666, 0.841], [10.21, 4.12, 9.04], [7.64, 6.534, 3.953], [4.801, 8.718, 5.305], [1.534, 8.176, 6.631], [6.442, 7.59, 7.084], [1.251, 4.581, 3.16], [1.81, 9.977, 8.682], [7.731, 4.461, 2.127], [8.045, 7.336, 1.275], [2.729, 0.213, 6.21], [5.118, 1.348, 5.263], [3.981, 3.733, 6.027], [3.867, 4.327, 8.598], [7.803, 1.316, 5.188], [3.64, 0.123, 3.243], [7.397, 9.953, 10.237], [5.847, 2.817, 3.158], [8.704, 7.023, 8.988], [8.719, 2.827, 7.331], [1.51, 5.194, 5.791], [4.76, 8.326, 1.853], [8.577, 9.494, 7.534], [0.94, 1.064, 0.845], [2.858, 6.613, 2.51], [9.307, 1.793, 2.605], [5.491, 5.936, 2.234], [1.046, 2.259, 7.531], [5.178, 2.117, 7.854], [5.034, 3.415, 0.541], [3.074, 1.772, 9.878], [2.21, 5.996, 8.259], [8.48, 8.946, 4.675], [1.714, 2.652, 4.798], [9.813, 8.939, 0.066], [2.093, 4.526, 0.286], [6.898, 0.21, 2.733], [5.103, 0.55, 1.012], [9.453, 1.477, 9.355], [3.943, 6.42, 0.11], [7.42, 2.04, 0.862], [10.04, 3.612, 1.175], [6.529, 3.484, 5.88], [3.941, 8.651, 7.742], [9.192, 6.968, 6.185]], "Si": [[2.112, 0.499, 10.103], [4.897, 7.834, 6.67], [9.267, 7.39, 0.204], [5.179, 2.671, 6.354], [2.465, 9.235, 7.383], [4.103, 9.785, 1.781], [0.442, 4.742, 0.189], [0.87, 4.051, 4.677], [8.88, 7.38, 4.558], [6.748, 0.543, 1.144], [9.964, 2.696, 8.277], [3.027, 5.416, 9.504], [4.215, 6.81, 1.669]], "Sr": [[5.534, 5.285, 4.651], [3.033, 2.842, 2.069], [0.01, 9.9, 3.037]]}}, "run_times": ["a learned potential's quench at 7 K/ps in LAMMPS, 4 melts to a run, 4 runs (397 to 400 atoms): 3,879 to 4,170 s each on 4 vCPUs (AMD EPYC).", "a learned potential's quench of 6 small cells in LAMMPS (78 atoms): 204 s on 4 vCPUs (AMD EPYC).", "r²SCAN relaxation, 6 runs (78 to 81 atoms): 41 to 114 s each on 16 vCPUs (AMD EPYC, Intel Xeon).", "r²SCAN single point, 6 runs (78 to 81 atoms): 5 to 19 s each on 16 vCPUs (AMD EPYC, Intel Xeon).", "HSE06 single point, 6 runs (78 to 81 atoms): 17 to 44 s each on 16 vCPUs (AMD EPYC, Intel Xeon)."]}